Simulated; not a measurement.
{"property": "nucleation of a metal on a surface: a small cluster, flat against heaped", "metal": "Ta", "atoms": 2, "substrate": "Pt(111)", "series": ["Ta clusters on Pt(111), by the number of atoms", "Clusters of 2 atoms on Pt(111), by the metal", "Clusters of 2 Ta atoms, by the substrate"], "slab": "The slab was cut from the bulk crystal, and its lowest 32 atoms are held. Its cell has 64 atoms.", "method": "Plane-wave PAW DFT, with a dipole correction, a 3×3 k-mesh and 0.15 eV of Gaussian smearing, from which the energies are extrapolated to none. r²SCAN+rVV10 (cutoff 570 eV) chose the structures. RPBE (420 eV) and PBEsol (420 eV) relaxed those again wherever they give a value, with no wider search. Each of these has its own lattice constant. In the DFT code each final energy had a search for lower electronic states with collinear spins, which doesn't try every magnetic order. There is no spin–orbit, zero-point or thermal term, and no vibrations were calculated. The free atom is in each method's lowest state, which needn't be the real atom's.", "search": "The learned potentials PET-MAD-S v1.6.0 and PET-OMat-S v1.0.0 (with D3) relaxed 200 random, grown and altered starts, and any that split or came within 4.3 Å of its periodic image was dropped. r²SCAN+rVV10 at 450 eV on a 2×2 k-mesh shifted off Γ began to relax 4 of their low structures, and went on with 1, of which 1 had the full settings. A potential also chose some of the relaxations' steps, but every structure here ends on DFT's own forces (at most 0.06 eV/Å, or 0.08 in the other relaxed methods).", "definitions": "A cluster is heaped if an atom sits on top of others, or stands over 1.2 Å above one and clearly further from the slab, so an upright one counts. Any other is called flat, and can be tilted, puckered or even three-dimensional. Either may be a saddle. One under which a bond of the slab has parted counts apart, as reacted. Reactions, alloying and defects weren't searched for. But for their difference, the energies are of the lower of flat and heaped, and a positive binding is a gain.", "known_errors": "This method missed our own marks against measurements. In r²SCAN+rVV10, dimers' binding on metals had a median error of 47% (0.09 eV; always guessing the measured median gives 34%), too strong in 6 of 14, with the right sign in 10 of 11 changes over 0.1 eV. Lone atoms' binding, nearly all on metals, had a median error of 26% (0.53 eV; always guessing the measured median gives 15%), too strong in 21 of 26, with the right sign in 48 of 62 changes over 0.1 eV. Whether the flat cluster of six is the lower gave the observed wetting in 50 of 59 pairs, and wrongly said 'wets' in 9 and 'does not wet' in 0, while guessing that metals alone are wetted gets 50. No nitride, silica or passivated face was among these. A search of twice the effort from another seed, on 25 random pairs of this sort, ended over 0.1 eV lower for 8 of 129 structures and as much higher for 1 (by at most 1.2 eV, or 11% of that one's binding against free atoms). It found 6 forms that the first hadn't, and missed 3. With a denser mesh (and a metal one layer thicker) or a wider sheet, the binding per atom of 12 clusters of four against free atoms moved by at most 0.09 eV (2%). Heaped less flat moved by at most 0.11 eV (10% of its mean size), but for one case whose new search missed the lowest heap, by 2.0 eV.", "doubts": ["Some of these results are doubtful; see the notes after them."], "energies_eV": {"binding per atom, against lone adatoms": {"r²SCAN+rVV10": -0.48, "RPBE": -0.47, "PBEsol": -0.42}, "binding of the last atom, against a lone adatom": {"r²SCAN+rVV10": -0.96, "RPBE": -0.94, "PBEsol": -0.85}, "energy per atom over the bulk metal": {"r²SCAN+rVV10": 0.47, "RPBE": 0.49, "PBEsol": 0.64}, "binding per atom, against free atoms": {"r²SCAN+rVV10": 7.83, "RPBE": 6.99, "PBEsol": 8.29}}, "agreement_on_the_sign": {"binding per atom, against lone adatoms": "all 3 methods agree"}, "forms_not_found": {"heaped": "The potentials' search gave no heaped structure, so DFT tried none."}, "structures_in_r²SCAN+rVV10": {"surface_cell_ang": [[11.1, 0.0], [5.55, 9.62]], "flat": {"shape": "a line", "raised_atoms": 0, "distances_between_neighbours_ang": [3.19], "each_atom's_nearest_in_the_slab_ang": ["Pt 2.34, Pt 2.37, Pt 2.49", "Pt 2.34, Pt 2.37, Pt 2.49"], "heights_over_the_clean_slab's_highest_atom_but_H_ang": [1.72, 1.72], "largest_move_of_a_slab_atom_but_H_ang": 0.25, "bader_charge_e": 2.56, "atoms'_Hirshfeld_moments_muB": [0.3, 0.3], "moment_of_the_cell_muB": -0.1, "work_function_eV": 4.12, "binding_within_the_cluster_lifted_off_and_frozen_eV": 1.61, "binding_of_that_frozen_cluster_to_the_slab_eV": 14.06, "distance_to_its_periodic_image_ang": 7.9, "atoms_from_its_middle_ang": ["Ta 1.60 0.00 0.00", "Ta -1.60 0.00 0.00"], "nearest_slab_atoms_ang": ["Pt -1.38 -1.64 -1.65", "Pt 1.39 -1.64 -1.64", "Pt -2.91 1.11 -1.63", "Pt 2.91 1.11 -1.63", "Pt 0.00 1.13 -1.54", "Pt -4.16 -1.41 -1.63", "Pt 4.17 -1.41 -1.64"]}}, "lone_adatom": {"binding_against_the_free_atom_eV": {"r²SCAN+rVV10": 8.31, "RPBE": 7.46, "PBEsol": 8.72}, "in_r²SCAN+rVV10": {"each_atom's_nearest_in_the_slab_ang": ["Pt 2.36, Pt 2.36, Pt 2.36"], "heights_over_the_clean_slab's_highest_atom_but_H_ang": [1.66], "largest_move_of_a_slab_atom_but_H_ang": 0.25, "bader_charge_e": 1.44, "atoms'_Hirshfeld_moments_muB": [0.0], "moment_of_the_cell_muB": 0.0, "work_function_eV": 4.64}}, "free_atom's_unpaired_electrons": {"r²SCAN+rVV10": 3.0, "RPBE": 3.0, "PBEsol": 3.0}, "bulk_metal_cohesive_energy_eV": {"r²SCAN+rVV10": 8.3, "RPBE": 7.48, "PBEsol": 8.93}, "clean_slab_in_r²SCAN+rVV10": {"work_function_eV": 5.83}, "notes_on_the_results": {"doubts": ["The program questioned the state or energy of the lone adatom in r²SCAN+rVV10 (unconfirmed_nonmagnetic_state), the flat cluster in r²SCAN+rVV10 (unconfirmed_state) and the clean slab in r²SCAN+rVV10 (unconfirmed_nonmagnetic_state)."]}, "run_times": ["search for a cluster's structures on the learned potential PET-MAD-S v1.6.0, 2 runs (65 to 66 atoms): 133 to 364 s each on 8 vCPUs (AMD EPYC, Intel Xeon).", "search for a cluster's structures on the learned potential PET-OMat-S v1.0.0, 2 runs (65 to 66 atoms): 109 to 307 s each on 8 vCPUs (AMD EPYC).", "r²SCAN+rVV10 points of a first look at a cluster (first steps chosen on PET-MAD-S v1.6.0, corrected to them), in the DFT code, 5 runs (65 to 66 atoms): 103 to 291 s each on 8 vCPUs (AMD EPYC 9755, Intel Xeon).", "r²SCAN+rVV10 points of a first look at a cluster (first steps chosen on PET-OMat-S v1.0.0, corrected to them), in the DFT code, 3 runs (65 to 66 atoms): 114 to 316 s each on 8 vCPUs (Intel Xeon).", "r²SCAN+rVV10 points that relax a cluster, with the search for lower states (first steps chosen on PET-MAD-S v1.6.0, corrected to them), in the DFT code, 2 runs (65 to 66 atoms): 2,509 to 4,542 s each on 16 vCPUs (AMD EPYC, Intel Xeon).", "RPBE points that relax a cluster, with the search for lower states (first steps chosen on PET-MAD-S v1.6.0, corrected to them), in the DFT code, 2 runs (65 to 66 atoms): 357 to 811 s each on 16 vCPUs (AMD EPYC 9755, Intel Xeon).", "PBEsol points that relax a cluster, with the search for lower states (first steps chosen on PET-MAD-S v1.6.0, corrected to them), in the DFT code, 2 runs (65 to 66 atoms): 523 to 649 s each on 16 vCPUs (AMD EPYC, Intel Xeon).", "r²SCAN+rVV10 single points of a cluster lifted off its slab, with the search for lower states, in the DFT code (2 atoms): 282 s on 8 vCPUs (AMD EPYC 9755).", "r²SCAN+rVV10 relaxation of a bulk metal in the DFT code, 2 runs (1 atoms): 10 to 18 s each on 8 vCPUs (AMD EPYC).", "r²SCAN+rVV10 relaxation of a clean slab (64 atoms): 1,305 s on 16 vCPUs (AMD EPYC).", "test of whether clusters break a slab's bonds, on the learned potential PET-MAD-S v1.6.0 (68 atoms): 154 s on 4 vCPUs (AMD EPYC).", "test of whether clusters break a slab's bonds, on the learned potential PET-OMat-S v1.0.0 (68 atoms): 66 s on 4 vCPUs (Intel Xeon).", "r²SCAN+rVV10 points that relax a cluster (first steps chosen on PET-OMat-S v1.0.0, corrected to them), in the DFT code (65 atoms): 148 s on 8 vCPUs (Intel Xeon).", "r²SCAN+rVV10 points that relax a cluster, with the search for lower states (first steps chosen on PET-OMat-S v1.0.0, corrected to them), in the DFT code (65 atoms): 2,727 s on 16 vCPUs (Intel Xeon).", "RPBE relaxation of a bulk metal in the DFT code, 2 runs (1 atoms): 8 to 9 s each on 8 vCPUs (AMD EPYC).", "RPBE relaxation of a clean slab, 2 runs (64 atoms): 14 to 230 s each on 16 vCPUs (AMD EPYC).", "PBEsol relaxation of a bulk metal in the DFT code, 2 runs (1 atoms): 7 to 8 s each on 8 vCPUs (AMD EPYC).", "PBEsol relaxation of a clean slab, 2 runs (64 atoms): 18 to 236 s each on 16 vCPUs (AMD EPYC).", "r²SCAN+rVV10 single point of a clean slab, with the search for lower states, in the DFT code (64 atoms): 1,321 s on 16 vCPUs (AMD EPYC).", "r²SCAN+rVV10 states of a free atom in the DFT code (1 atoms): 64 s on 8 vCPUs (AMD EPYC).", "RPBE single point of a clean slab, with the search for lower states, in the DFT code (64 atoms): 271 s on 16 vCPUs (AMD EPYC).", "RPBE states of a free atom in the DFT code (1 atoms): 17 s on 8 vCPUs (AMD EPYC).", "PBEsol single point of a clean slab, with the search for lower states, in the DFT code (64 atoms): 246 s on 16 vCPUs (AMD EPYC).", "PBEsol states of a free atom in the DFT code (1 atoms): 16 s on 8 vCPUs (AMD EPYC)."]}